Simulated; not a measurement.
{"reaction": "Co(acac)2 + H → Co(CH3C(O)CHC(CH2)O)(acac) + H2", "what": "Abstraction in the gas: H takes H from C.", "abbreviations": {"acac": "acetylacetonate, C5H7O2"}, "about": "One reaction of two uncharged molecules in the gas. The first is a precursor for atomic layer or chemical vapour deposition, a fragment of one or the product of its earlier exchanges, and the other a co-reactant, etchant, by-product or radical that it may meet. Such reactions run where doses overlap, and are only analogues of those on a surface. The reaction was listed by rule, so the same pair may react faster in another way, and its molecules may never have been made. Each is taken as a monomer, though some, such as BH3 and many of Al's, dimerise. Formulas show which atoms are joined, and no multiple bonds.", "method": {"program": "PySCF 2.15.1, in Gaussian basis sets with density fitting. Elements beyond Kr have scalar-relativistic core potentials, and lighter ones no relativity.", "search": "The learned potential OrbMol-v2 searched each molecule's shapes, conformers and spins. It sought the path from random guesses with the bonds half made, and by drawing the free molecules together, and followed each saddle down on both sides. Isomers of one complex are taken to interconvert freely.", "structures": "The lowest few forms of each molecule and the lowest path's saddles were relaxed in ωB97X-D3(BJ), in def2-TZVP with def2-SVP on C and H. So were that path's intermediates, and the reactants' complex and the deepest one where the potential binds them by over 34 kJ/mol, in one whole spin. That functional also gave the harmonic vibrations (by finite differences), the dipoles, the Mayer bond orders and the Hirshfeld charges, whose free atoms are spherical, spin-restricted Hartree–Fock ones.", "energies": "Single points on those structures in def2-TZVPD, with no counterpoise correction. ωB97M-V is the main method, and each molecule has the spin that is lowest in it. Open shells are unrestricted, and so is a singlet saddle, pair's complex or molecule with a partly filled d shell, where ωB97X-D3(BJ) finds that lower. Those states were tested for stability only in that functional, from which the others start. The d⁰ molecules of Cr, Ru and Os were tested too, unless a doubt says otherwise, but are taken as open shells only where all four functionals prefer that by 8 kJ/mol or more, since exact exchange favours it. Other singlet molecules are restricted and untested. r²SCAN has no exact exchange, and usually puts barriers too low. Spin–orbit coupling is left out, but for the levels of free O, OH and halogen atoms, which are from separate first-order PBE0 runs in our DFT code.", "thermal_terms": "Ideal gases at 1 bar, of rigid rotors with unscaled harmonic vibrations, each in one conformer. The entropy of modes under about 100 cm⁻¹ is damped by Grimme's formula. All the methods share these terms.", "rates": "Transition-state theory from the free reactants over each saddle, with Eckart's tunnelling. That is in series with their meeting, as hard spheres 5 Å across, and with the products' parting, by detailed balance with such a meeting (or for a single product, with its falling apart at kT/h). They're forward rates, in the limit of high pressure, with any complex in a steady state. An error of 10 kJ/mol changes one eightfold at 300 °C. The shared entropies' error can be tenfold too, and isn't in the spread."}, "known_errors": ["Against measurements on small molecules, ωB97M-V missed three of our five marks. Its reaction enthalpies are off by 7 kJ/mol on average (8%) in 27 cases with no transition metal, which passed, and by 20 (24%) in 14 with one, which missed. Its 16 rates of abstraction are off threefold on average, which passed. Its 12 other rates are off twentyfold, and their changes between like cases by 106%, which missed. The worst are its only two of transition metals: Ti(NMe2)4 with NH3 is ten million times too slow, for no known reason, and Fe(CO)4 with H2, which changes spin, 20,000 times too fast. Its 20 activation energies are off by 7 kJ/mol (42%), which missed. In that order CCSD(T), which lacks that Ti case, is off by 6%, 16%, elevenfold, eightfold and 21%. Four more cases have no calculated rate. Nearly all the rates are of silanes and germanes, and none is of Mo, W, Ru, Rh or Ir, nor of an exchange between centres, a silylation, an addition to an oxo or a transfer of O.", "In 47 random cases with a rate, most of them small, a separate search from other random starts gave one over ten times higher in 1 (2%), by 300,000 times, and over ten times lower in 2.", "DFT refines only the potential's lowest saddle for a stage, unless that fails. "], "molecules": {"Co(acac)2": {"spin": "quartet", "reacting_bonds": ["C–H 1.10 Å, order 0.95"], "charges_e": ["Co +0.43", "C -0.12"], "dipole_D": 0.01, "symmetry_number": 4}, "H": {"spin": "doublet", "dipole_D": 0.0, "symmetry_number": 1}, "Co(CH3C(O)CHC(CH2)O)(acac)": {"spin": "quintet", "charges_e": ["Co +0.42"], "dipole_D": 0.53, "symmetry_number": 1}, "H2": {"spin": "singlet", "reacting_bonds": ["H–H 0.76 Å, order 1.00"], "dipole_D": 0.0, "symmetry_number": 2}}, "reaction_enthalpy_at_298_K_kJ_mol": {"ωB97M-V": -37.1, "PW6B95-D3(BJ)": -45.3, "PBE0-D3(BJ)": -37.8, "r²SCAN-D4": -61.7, "range": "24.6 kJ/mol, 54% of their mean size", "signs": "agree"}, "of_which_zero_point_kJ_mol": -8.4, "reaction_entropy_at_298_K_J_mol_K": 19.8, "ωB97M-V_reaction_free_energy_at_1_bar_kJ_mol": {"100 °C": -44.8, "200 °C": -47.3, "300 °C": -50.0, "400 °C": -52.8}, "paths": [{"whole_spin": "quintet", "tries": 336, "path": "The lowest found. A lower one may exist.", "stages": [{"saddle_between": "the reactants' complex and the products' complex, by descents on the potential, whose saddle is like this one", "imaginary_mode_cm-1": "1495i", "enthalpy_over_the_free_reactants_at_298_K_kJ_mol": {"ωB97M-V": 29.2, "PW6B95-D3(BJ)": 18.3, "PBE0-D3(BJ)": 14.1, "r²SCAN-D4": -4.3, "range": "33.5 kJ/mol, 203% of their mean size", "signs": "differ"}, "of_which_zero_point_kJ_mol": -6.5, "entropy_at_298_K_J_mol_K": -87.2, "parting": ["C–H 1.32 Å, order 0.51"], "forming": ["H–H 0.97 Å, order 0.48"], "charge_on_the_first_reactants_atoms_e": 0.01, "spin_on_them": 3.54, "structure_Å": "Co 0.00 0.00 0.00; C -1.03 3.80 1.56; H -0.02 4.24 1.56; H -1.76 4.55 1.25; H -1.24 3.48 2.59; C -1.03 2.58 0.67; O -0.20 1.67 0.99; C -1.92 2.53 -0.43; H -2.57 3.39 -0.58; C -2.04 1.47 -1.35; C -3.06 1.58 -2.42; H -2.83 0.99 -3.31; H -3.45 2.58 -2.62; H -4.11 0.94 -1.95; O -1.36 0.39 -1.33; C 3.78 -1.61 -1.00; H 4.39 -0.75 -0.69; H 3.68 -1.55 -2.10; H 4.29 -2.54 -0.73; C 2.41 -1.48 -0.38; O 1.78 -0.41 -0.67; C 1.93 -2.52 0.44; H 2.59 -3.37 0.59; C 0.68 -2.55 1.09; C 0.32 -3.74 1.94; H 0.12 -3.39 2.97; H 1.11 -4.50 1.96; H -0.61 -4.18 1.56; O -0.21 -1.64 1.03; H -4.90 0.48 -1.62"}], "lowest_complexes_found": [{"what": "the reactants' complex", "enthalpy_over_the_free_reactants_at_298_K_kJ_mol": {"ωB97M-V": 0.9, "PW6B95-D3(BJ)": 0.2, "PBE0-D3(BJ)": -0.1, "r²SCAN-D4": -0.2, "range": "1.1 kJ/mol, of values near zero", "signs": "too near zero to tell"}, "entropy_at_298_K_J_mol_K": -47.1, "parting": ["C–H 1.10 Å, order 0.96"], "forming": ["H–H 3.69 Å, order 0.00"], "charge_on_the_first_reactants_atoms_e": -0.01, "spin_on_them": 3.02}]}], "rates": {"°C": [100, 200, 300, 400], "log10_rate_constant_cm3_per_molecule_and_s": {"ωB97M-V": [-14.4, -13.6, -13.0, -12.6], "PW6B95-D3(BJ)": [-12.9, -12.4, -12.0, -11.7], "PBE0-D3(BJ)": [-12.4, -12.0, -11.7, -11.4], "r²SCAN-D4": [-10.5, -10.5, -10.4, -10.3], "range": [3.9, 3.1, 2.6, 2.3]}, "ωB97M-V_log10_chance_per_collision": [-5.7, -5.0, -4.4, -4.0], "ωB97M-V_limited_at_300_°C_by": "a saddle", "ωB97M-V_tunnelling_factor_at_the_highest_saddle": [4.7, 2.5, 1.9, 1.6]}, "run_times": ["search over shapes, conformers and spins, with the learned potential OrbMol-v2, 2 runs (28 to 29 atoms): 114 to 211 s each on 16 vCPUs (AMD EPYC, Intel Xeon).", "ωB97X-D3(BJ) relaxations and vibrations, and single points in four functionals, in PySCF, 2 runs (28 to 29 atoms): 11,269 to 13,476 s each on 16 vCPUs (AMD EPYC, Intel Xeon).", "ωB97X-D3(BJ) relaxations and vibrations, and single points in four functionals, in PySCF, 2 runs (1 to 2 atoms): 3 to 8 s each on 4 vCPUs (AMD EPYC).", "search over shapes, conformers and spins, with the learned potential OrbMol-v2 (2 atoms): 12 s on 4 vCPUs (Intel Xeon).", "search for a reaction's path, with the learned potential OrbMol-v2, 2 runs (30 atoms): 644 to 1,623 s each on 16 vCPUs (AMD EPYC).", "ωB97X-D3(BJ) saddle search and vibrations, and single points in four functionals, in PySCF (30 atoms): 11,415 s on 16 vCPUs (AMD EPYC).", "ωB97X-D3(BJ) relaxation of a complex, its vibrations, and single points in four functionals, in PySCF (30 atoms): 9,164 s on 16 vCPUs (AMD EPYC)."]}